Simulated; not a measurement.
{"property": "nucleation of a metal on a surface: a small cluster, flat against heaped", "metal": "Zn", "atoms": 3, "substrate": "bare RuAl(110)", "series": ["Zn clusters on bare RuAl(110), by the number of atoms", "Clusters of 3 atoms on bare RuAl(110), by the metal", "Clusters of 3 Zn atoms, by the substrate"], "slab": "The slab was cut from the bulk crystal, with 4 atomic layers. The lowest 2 are held at the bulk's places. Its cell has 64 atoms. In r²SCAN+rVV10 this slab is slightly lower with weak magnetic moments, which may be an artefact of the functional.", "method": "Plane-wave PAW DFT, with a dipole correction, a 3×3 k-mesh and 0.15 eV of Gaussian smearing, from which the energies are extrapolated to none. PBEsol (cutoff 420 eV) chose the structures. r²SCAN+rVV10 (450 eV) and RPBE (420 eV) relaxed those again wherever they give a value, with no wider search. All are on r²SCAN+rVV10's lattice. In the DFT code each final energy had a search for lower electronic states with collinear spins, which doesn't try every magnetic order. There is no spin–orbit, zero-point or thermal term, and no vibrations were calculated. The free atom is in each method's lowest state, which needn't be the real atom's.", "search": "The learned potentials PET-MAD-S v1.6.0 and PET-OMat-S v1.0.0 (with D3) and a third one relaxed 370 random, grown and altered starts, and any that split or came within 4.3 Å of its periodic image was dropped. PBEsol at 420 eV on a 2×2 k-mesh shifted off Γ began to relax 14 of their low structures, and went on with 3, of which 2 had the full settings. A potential also chose some of the relaxations' steps, but every structure here ends on DFT's own forces (at most 0.06 eV/Å, or 0.08 in the other relaxed methods).", "definitions": "A cluster is heaped if an atom sits on top of others, or stands over 1.2 Å above one and clearly further from the slab, so an upright one counts. Any other is called flat, and can be tilted, puckered or even three-dimensional. Either may be a saddle. One under which a bond of the slab has parted counts apart, as reacted. Reactions, alloying and defects weren't searched for. But for their difference, the energies are of the lower of flat and heaped, and a positive binding is a gain.", "known_errors": "This method missed our own marks against measurements. In r²SCAN+rVV10, dimers' binding on metals had a median error of 47% (0.09 eV; always guessing the measured median gives 34%), too strong in 6 of 14, with the right sign in 10 of 11 changes over 0.1 eV. Lone atoms' binding, nearly all on metals, had a median error of 26% (0.53 eV; always guessing the measured median gives 15%), too strong in 21 of 26, with the right sign in 48 of 62 changes over 0.1 eV. Whether the flat cluster of six is the lower gave the observed wetting in 50 of 59 pairs, and wrongly said 'wets' in 9 and 'does not wet' in 0, while guessing that metals alone are wetted gets 50. No nitride, silica or passivated face was among these. A search of twice the effort from another seed, on 25 random pairs of this sort, ended over 0.1 eV lower for 8 of 129 structures and as much higher for 1 (by at most 1.2 eV, or 11% of that one's binding against free atoms). It found 6 forms that the first hadn't, and missed 3. With a denser mesh (and a metal one layer thicker) or a wider sheet, the binding per atom of 12 clusters of four against free atoms moved by at most 0.09 eV (2%). Heaped less flat moved by at most 0.11 eV (10% of its mean size), but for one case whose new search missed the lowest heap, by 2.0 eV.", "doubts": ["Some of these results are doubtful; see the notes after them."], "energies_eV": {"heaped less flat, for the whole cluster (positive if flat is lower)": {"PBEsol": 1.48, "r²SCAN+rVV10": 1.54, "RPBE": 1.05}, "binding per atom, against lone adatoms": {"PBEsol": 0.16, "r²SCAN+rVV10": 0.2, "RPBE": 0.13}, "binding of the last atom, against a lone adatom": {"PBEsol": 0.26, "r²SCAN+rVV10": 0.32, "RPBE": 0.21}, "energy per atom over the bulk metal": {"PBEsol": -0.52, "r²SCAN+rVV10": -0.5, "RPBE": -0.56}, "binding per atom, against free atoms": {"PBEsol": 2.1, "r²SCAN+rVV10": 2.19, "RPBE": 1.3}}, "agreement_on_the_sign": {"heaped less flat, for the whole cluster (positive if flat is lower)": "all 3 methods agree", "binding per atom, against lone adatoms": "all 3 methods agree"}, "structures_in_PBEsol": {"surface_cell_ang": [[11.91, 0.0], [-5.95, 8.42]], "flat": {"shape": "a line", "raised_atoms": 0, "distances_between_neighbours_ang": [2.95, 2.95], "each_atom's_nearest_in_the_slab_ang": ["Ru 2.43, Ru 2.50", "Ru 2.46, Ru 2.46", "Ru 2.43, Ru 2.50"], "heights_over_the_clean_slab's_highest_atom_but_H_ang": [1.94, 1.99, 1.94], "largest_move_of_a_slab_atom_but_H_ang": 0.11, "bader_charge_e": 0.32, "atoms'_Hirshfeld_moments_muB": [0.0, 0.0, 0.0], "moment_of_the_cell_muB": 0.0, "work_function_eV": 4.13, "binding_within_the_cluster_lifted_off_and_frozen_eV": 0.3, "binding_of_that_frozen_cluster_to_the_slab_eV": 6.01, "distance_to_its_periodic_image_ang": 6.0, "atoms_from_its_middle_ang": ["Zn -2.95 0.00 -0.02", "Zn 0.00 0.00 0.03", "Zn 2.95 0.00 -0.02"], "nearest_slab_atoms_ang": ["Ru 1.47 0.00 -1.94", "Ru -1.48 0.00 -1.94", "Ru 4.56 0.00 -1.92", "Ru -4.56 0.00 -1.92", "Al 3.01 -2.09 -1.96", "Al -3.01 2.09 -1.96", "Al -3.01 -2.09 -1.96", "Al 3.01 2.09 -1.96", "Al 0.00 -2.13 -1.97", "Al 0.00 2.13 -1.97"]}, "heaped": {"shape": "planar", "raised_atoms": 1, "distances_between_neighbours_ang": [2.54, 2.54, 2.91], "each_atom's_nearest_in_the_slab_ang": ["Ru 4.12", "Ru 2.49, Ru 2.50", "Ru 2.50, Ru 2.50"], "heights_over_the_clean_slab's_highest_atom_but_H_ang": [4.05, 1.97, 1.97], "largest_move_of_a_slab_atom_but_H_ang": 0.08, "bader_charge_e": 0.21, "atoms'_Hirshfeld_moments_muB": [0.0, 0.0, 0.0], "moment_of_the_cell_muB": 0.0, "work_function_eV": 4.24, "binding_within_the_cluster_lifted_off_and_frozen_eV": 0.5, "binding_of_that_frozen_cluster_to_the_slab_eV": 4.34, "distance_to_its_periodic_image_ang": 8.9, "atoms_from_its_middle_ang": ["Zn 0.00 -0.04 1.39", "Zn 1.45 0.02 -0.69", "Zn -1.46 0.02 -0.69"], "nearest_slab_atoms_ang": ["Ru 3.03 0.04 -2.63", "Ru -3.03 0.04 -2.63", "Ru 0.00 0.05 -2.73", "Al 1.50 -2.06 -2.67", "Al -1.51 -2.06 -2.67", "Al -1.51 2.15 -2.67", "Al 1.50 2.15 -2.67"]}}, "lone_adatom": {"binding_against_the_free_atom_eV": {"PBEsol": 1.94, "r²SCAN+rVV10": 1.99, "RPBE": 1.17}, "in_PBEsol": {"each_atom's_nearest_in_the_slab_ang": ["Ru 2.47, Ru 2.47"], "heights_over_the_clean_slab's_highest_atom_but_H_ang": [1.94], "largest_move_of_a_slab_atom_but_H_ang": 0.05, "bader_charge_e": 0.11, "atoms'_Hirshfeld_moments_muB": [0.0], "moment_of_the_cell_muB": 0.0, "work_function_eV": 4.55}}, "free_atom's_unpaired_electrons": {"PBEsol": 0.0, "r²SCAN+rVV10": 0.0, "RPBE": 0.0}, "bulk_metal_cohesive_energy_eV": {"PBEsol": 1.58, "r²SCAN+rVV10": 1.69, "RPBE": 0.74}, "clean_slab_in_PBEsol": {"work_function_eV": 4.78}, "other_runs": "Those of the lone adatom, the clean slab and the other references are in this pair's record of two atoms, and each smaller cluster's in its own.", "notes_on_the_results": {"doubts": ["The program questioned the state or energy of the lone adatom in r²SCAN+rVV10 (lower_energy_magnetic_state), the flat cluster of 2 in r²SCAN+rVV10 (unconfirmed_state), the heaped cluster of 2 in r²SCAN+rVV10 (lower_energy_magnetic_state) and the clean slab in r²SCAN+rVV10 (lower_energy_magnetic_state).", "The clean slab is magnetic in r²SCAN+rVV10, which may be an artefact, and the energies there include whatever of that magnetism the metal quenches."]}, "run_times": ["relaxations with a learned potential, and not DFT, 4 runs (67 atoms): 1 to 8 s each on one shared H100.", "search for a cluster's structures on the learned potential PET-MAD-S v1.6.0 (67 atoms): 317 s on 8 vCPUs (AMD EPYC).", "search for a cluster's structures on the learned potential PET-OMat-S v1.0.0 (67 atoms): 220 s on 8 vCPUs (AMD EPYC).", "PBEsol points of a first look at a cluster, in the DFT code, 6 runs (67 atoms): 9 to 13 s each on one H100.", "PBEsol points of a first look at a cluster (first steps chosen on PET-MAD-S v1.6.0, corrected to them), in the DFT code, 3 runs (67 atoms): 16 s each on one H100.", "PBEsol points of a first look at a cluster (first steps chosen on PET-OMat-S v1.0.0, corrected to them), in the DFT code, 5 runs (67 atoms): 15 to 18 s each on one H100.", "PBEsol points that relax a cluster, with the search for lower states (first steps chosen on PET-MAD-S v1.6.0, corrected to them), in the DFT code (67 atoms): 27 s on one H100.", "PBEsol points that relax a cluster, with the search for lower states (first steps chosen on PET-OMat-S v1.0.0, corrected to them), in the DFT code (67 atoms): 23 s on one H100.", "r²SCAN+rVV10 points that relax a cluster, with the search for lower states (first steps chosen on PET-MAD-S v1.6.0, corrected to them), in the DFT code (67 atoms): 52 s on one H100.", "RPBE points that relax a cluster, with the search for lower states (first steps chosen on PET-MAD-S v1.6.0, corrected to them), in the DFT code (67 atoms): 33 s on one H100.", "PBEsol single points of a cluster lifted off its slab, with the search for lower states, in the DFT code, 2 runs (3 atoms): 8 s each on one H100.", "r²SCAN+rVV10 points that relax a cluster, with the search for lower states (first steps chosen on PET-OMat-S v1.0.0, corrected to them), in the DFT code (67 atoms): 54 s on one H100.", "RPBE points that relax a cluster, with the search for lower states (first steps chosen on PET-OMat-S v1.0.0, corrected to them), in the DFT code (67 atoms): 26 s on one H100."]}